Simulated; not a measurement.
{"material": "Fm-3m LiF(100) on Fdd2 TiP₂S₆(100)", "family": "junctions of semiconductors and insulators", "design": {"substrate": "TiP2S6", "film": "LiF", "fit": 1}, "method": "One abrupt interface between two stoichiometric slabs in vacuum, at 0 K, with the film strained to the substrate. Indices are on the axes of each space group's standard setting. Each crystal was relaxed beforehand in r²SCAN+rVV10 in VASP. The learned potential PET-MAD ranked its faces and endings, and with D3 chose the arrangement, and but for magnetic metals and some other magnets set the film's thinning and inner displacements and each slab's far face, which DFT holds as they are. r²SCAN+rVV10 in our DFT code (PAW, 480 eV, dipole correction) relaxed up to 6 Å on each side of the interface, and the same atoms of each slab alone, for up to three pairs of endings. The values are those of the pair with the highest work of separation less the cost of its two cuts, which is the potential's less what the bare slabs gain in DFT. Band edges are those of the unstrained bulk crystals in HSE06, plus any spin–orbit shift from r²SCAN in VASP, lined up by the atoms' potentials in each slab's middle, and followed to the interface along any field there.", "check_against_measurements": {"summary": "The valence offsets were compared with published measurements on 103 pairs, whatever face was measured, and the conduction offsets on 40, many of them derived from measured gaps. They were 0.91 and 0.93 eV off (root mean square). Half of the valence offsets were within 0.38 eV, but 19 missed by over 1 eV, and the worst by 3.9 eV. Sorted afterwards, those with a face that is said to be made neutral by a partly filled plane, or with a warning of a field, did no better than predicting no change, and those with a gap of over 6 eV were about 1.2 eV off. The work and the dipole are unchecked. About a fifth of the library was added after this comparison: most of its magnets, ordered alloys and semimetals, every crystal of over 24 atoms, and those with Pr, Nd or a noble gas.", "properties": {"valence offset": {"bar": "missed, with a mean error in a change of 0.92 eV, against a bar of 0.35 and 1.76 for predicting no change", "least_change_taken_as_resolved": "0.95 eV"}, "conduction offset": {"bar": "missed, with a mean error in a change of 0.70 eV, against a bar of 0.35 and 1.42 for predicting no change", "least_change_taken_as_resolved": "0.95 eV"}}}, "known_limit": "Our DFT code often warns that a k-mesh, which is shifted off Γ, lacks the crystal's symmetry. For 107 bulk crystals with that warning, the HSE06 gaps were within 0.1 eV of VASP's. Its effect on the slabs is untested.", "warnings": ["Nothing tests how far the two crystals would react in time, or whether this interface could be grown. Other faces, endings or oxygen contents can give very different values."], "caution": "Some of these results are doubtful; see the notes after them.", "substrate": {"formula": "TiP2S6", "space_group": "Fdd2", "lattice_lengths_A": [7.633, 11.07, 21.064], "face": "(100)", "cells_in_the_ending": 1, "outer_planes_before_relaxing": "S₂, P at 1.2 Å, TiS₄ at 2.0 Å, P₂ at 3.0 Å (the cut goes through a plane of TiS₆, and leaves it partly filled, with S₂)", "on_the_relaxed_bare_face": "each element's outermost atom lies at a depth of 0.0 Å for S, 1.1 Å for P and 2.2 Å for Ti", "hse06_gap_eV": 2.33, "r2scan_rvv10_gap_without_spin_orbit_coupling_eV": 1.57, "spin_orbit_coupling_included": false, "bare_ionisation_energy_eV": 7.03, "bare_electron_affinity_eV": 4.71}, "film": {"formula": "LiF", "space_group": "Fm-3m", "lattice_lengths_A": [3.966, 3.966, 3.966], "face": "(100)", "cells_in_the_ending": 1, "outer_planes_before_relaxing": "LiF, LiF at 2.0 Å", "on_the_relaxed_bare_face": "each element's outermost atom lies at a depth of 0.0 Å for F and 0.1 Å for Li", "note": "The lattice lengths are the unstrained crystal's, and the bare levels the strained film's.", "hse06_gap_eV": 11.85, "r2scan_rvv10_gap_without_spin_orbit_coupling_eV": 10.43, "spin_orbit_coupling_included": false, "bare_ionisation_energy_eV": 9.31, "bare_electron_affinity_eV": -2.54}, "fit": "15 cells of LiF(100) on 1 of TiP₂S₆(100), with [035] along [010], in 116.6 Å² and 360 atoms; the film is strained by +3.6% and −4.6% in the plane and +0.4% along its normal", "values": {"valence_offset_eV": -2.32, "conduction_offset_eV": 7.2, "work_of_separation_J_per_m2": 0.1, "shortest_distance_across_A": 2.68, "interface_dipole_eV": -0.05, "alignment": "straddling (type I), with the lower conduction edge in TiP₂S₆ and the higher valence edge in TiP₂S₆"}, "standard_errors": {}, "definitions": {"valence_offset_eV": "The film's valence edge less the substrate's.", "conduction_offset_eV": "The film's conduction edge less the substrate's.", "work_of_separation_J_per_m2": "The energy to part the interface into two relaxed slabs, with the film still strained.", "shortest_distance_across_A": "The shortest distance between an atom of the substrate and one of the film.", "interface_dipole_eV": "How far joining raises the film's levels against the substrate's, from where a common vacuum level puts them."}, "search": ["the learned potential PET-MAD, with D3's dispersion, relaxed 32 placings, and has a work of separation of 0.14 J/m² for this one", "TiP₂S₆ ends, before relaxing and in one cell of its face, in S₂, P at 1.2 Å, TiS₄ at 2.0 Å, P₂ at 3.0 Å (the cut goes through a plane of TiS₆, and leaves it partly filled, with S₂)", "LiF ends, before relaxing and in one cell of its face, in LiF, LiF at 2.0 Å"], "other_endings": [], "bonding": "shortest distance across 2.68 Å (Li–S, the film's atom first); contacts within 1.17 times their covalent radii and 0.7 Å of both atoms' shortest: Li–S 0.9 per nm² at 2.68 Å", "structure": {"cell_A": [[11.07, 0.0, 0.0], [-5.535, 10.532, 0.0], [0.0, 0.0, 53.76]], "symbols": "S S P S S Ti S S P P S S S Ti S S S P P S S S Ti S S S P P S S S Ti S S S P P S S S Ti S S S P P S S S Ti S S S P P S S S Ti S S S P P S S S Ti S S S P P S S S Ti S S S P P S S Ti S S P S S Li F Li F Li F Li F Li F Li F Li F Li F Li F Li F Li F Li F Li F Li F Li F Li F Li F Li F Li F Li F Li F Li F Li F Li F Li F Li F Li F Li F Li F Li F Li F Li F Li F Li F Li F Li F Li F Li F Li F Li F Li F Li F Li F Li F Li F Li F Li F Li F Li F Li F Li F Li F Li F Li F Li F Li F Li F Li F Li F Li F Li F Li F Li F Li F Li F Li F Li F Li F Li F Li F Li F Li F Li F Li F Li F Li F Li F Li F Li F Li F Li F Li F Li F Li F Li F Li F Li F Li F Li F Li F Li F Li F Li F Li F Li F Li F Li F Li F Li F Li F Li F Li F Li F Li F Li F Li F Li F Li F Li F Li F Li F Li F Li F Li F Li F Li F Li F Li F Li F Li F Li F Li F Li F Li F Li F Li F Li F Li F Li F Li F Li F Li F Li F Li F Li F", "substrate_atoms": 90, "positions_from_the_learned_potential_A": [[7.41, 0.26, 7.45], [8.14, 3.62, 7.72], [7.43, 1.81, 8.55], [5.14, 5.65, 8.98], [5.78, 2.41, 9.6], [7.09, 4.41, 9.6], [-0.29, 1.65, 9.46], [5.67, 8.95, 9.33], [8.92, 1.78, 10.23], [5.96, 7.12, 10.09], [8.62, 3.55, 11.24], [2.42, 0.29, 11.03], [-3.23, 6.52, 10.55], [11.05, 0.0, 11.22], [2.9, 7.03, 11.43], [8.65, 0.18, 11.43], [2.54, 3.62, 11.34], [4.83, 7.13, 12.01], [2.09, 1.85, 12.25], [5.47, 8.81, 12.94], [0.33, 5.54, 12.99], [0.23, 1.64, 13.02], [2.75, 5.27, 13.12], [5.33, 1.66, 13.25], [5.2, 5.48, 13.1], [0.22, 8.88, 13.27], [3.46, 1.86, 13.98], [0.7, 7.12, 14.19], [3.02, 3.61, 14.9], [7.96, 0.27, 14.91], [2.56, 6.91, 14.94], [5.54, 0.01, 15.04], [-2.56, 6.91, 15.14], [3.11, 0.27, 15.16], [8.05, 3.61, 15.18], [-0.7, 7.12, 15.89], [7.61, 1.86, 16.1], [-0.25, 8.88, 16.81], [5.88, 5.54, 16.82], [5.75, 1.64, 16.85], [-2.77, 5.27, 16.95], [-0.21, 1.64, 17.05], [-0.34, 5.54, 17.07], [5.79, 8.88, 17.09], [9.0, 1.86, 17.8], [6.23, 7.12, 18.0], [8.56, 3.61, 18.71], [2.43, 0.27, 18.73], [-2.98, 6.91, 18.76], [0.0, 0.01, 18.86], [2.98, 6.91, 18.95], [8.64, 0.27, 18.98], [2.51, 3.61, 19.0], [4.84, 7.12, 19.71], [2.07, 1.86, 19.91], [5.28, 8.88, 20.62], [0.34, 5.54, 20.64], [0.21, 1.64, 20.66], [2.77, 5.27, 20.76], [5.32, 1.64, 20.86], [5.19, 5.54, 20.89], [0.25, 8.88, 20.9], [3.46, 1.86, 21.62], [0.7, 7.12, 21.83], [2.99, 3.61, 22.53], [7.97, 0.16, 22.8], [2.58, 6.93, 22.55], [-0.03, 10.53, 22.67], [-2.52, 6.87, 22.75], [3.1, 0.27, 22.81], [8.31, 3.46, 22.9], [-0.69, 7.12, 23.56], [7.6, 1.83, 23.87], [-0.29, 8.89, 24.46], [5.89, 5.38, 24.15], [5.65, 1.76, 24.38], [8.26, 5.26, 24.55], [-0.5, 1.27, 25.36], [-0.38, 5.58, 24.82], [5.68, 8.81, 24.39], [8.69, 1.87, 25.81], [6.02, 7.02, 25.33], [8.37, 3.72, 26.52], [-3.25, 6.92, 26.26], [4.21, 9.65, 26.12], [2.79, 7.71, 26.04], [7.89, 0.4, 26.94], [4.47, 6.93, 26.91], [5.26, 8.64, 27.87], [4.4, 5.2, 27.72], [-2.31, 9.69, 46.23], [1.57, 0.21, 46.31], [1.57, 0.21, 44.29], [-2.31, 9.69, 44.29], [-2.31, 9.69, 42.29], [1.57, 0.21, 42.29], [1.57, 0.21, 40.3], [-2.31, 9.69, 40.3], [-2.31, 9.69, 38.31], [1.57, 0.21, 38.31], [1.57, 0.21, 36.32], [-2.31, 9.69, 36.32], [-2.31, 9.68, 34.32], [1.57, 0.21, 34.33], [1.57, 0.21, 32.33], [-2.3, 9.68, 32.33], [-2.32, 9.68, 30.37], [1.56, 0.2, 30.31], [6.92, 6.18, 46.23], [5.26, 7.23, 46.31], [5.26, 7.23, 44.29], [6.92, 6.18, 44.29], [6.92, 6.18, 42.29], [5.26, 7.23, 42.29], [5.26, 7.23, 40.3], [6.92, 6.18, 40.3], [6.92, 6.18, 38.31], [5.26, 7.23, 38.31], [5.26, 7.23, 36.32], [6.92, 6.18, 36.32], [6.92, 6.17, 34.33], [5.26, 7.23, 34.34], [5.25, 7.22, 32.35], [6.93, 6.17, 32.35], [6.92, 6.15, 30.4], [5.26, 7.22, 30.42], [6.18, 8.99, 46.23], [4.52, 10.04, 46.31], [4.52, 10.04, 44.29], [6.18, 8.99, 44.29], [6.18, 8.98, 42.29], [4.52, 10.04, 42.29], [4.52, 10.04, 40.3], [6.18, 8.98, 40.3], [6.18, 8.98, 38.31], [4.52, 10.04, 38.31], [4.52, 10.04, 36.32], [6.18, 8.98, 36.32], [6.18, 8.99, 34.33], [4.52, 10.04, 34.34], [4.51, 10.05, 32.34], [6.19, 8.99, 32.36], [6.2, 8.98, 30.45], [4.52, 10.06, 30.36], [5.07, 2.67, 46.23], [3.42, 3.72, 46.31], [3.42, 3.72, 44.29], [5.07, 2.67, 44.29], [5.07, 2.67, 42.29], [3.41, 3.72, 42.29], [3.41, 3.72, 40.3], [5.07, 2.67, 40.3], [5.07, 2.67, 38.31], [3.41, 3.72, 38.31], [3.41, 3.72, 36.32], [5.07, 2.67, 36.32], [5.07, 2.66, 34.33], [3.41, 3.72, 34.34], [3.41, 3.72, 32.33], [5.08, 2.65, 32.35], [5.08, 2.66, 30.41], [3.42, 3.7, 30.35], [4.34, 5.48, 46.23], [2.68, 6.53, 46.31], [2.68, 6.53, 44.29], [4.34, 5.48, 44.29], [4.33, 5.47, 42.29], [2.67, 6.53, 42.29], [2.67, 6.53, 40.3], [4.33, 5.47, 40.3], [4.33, 5.47, 38.31], [2.67, 6.53, 38.31], [2.67, 6.53, 36.32], [4.33, 5.47, 36.32], [4.33, 5.47, 34.33], [2.67, 6.53, 34.33], [2.67, 6.53, 32.32], [4.33, 5.47, 32.35], [4.34, 5.47, 30.37], [2.68, 6.55, 30.34], [3.6, 8.28, 46.23], [1.94, 9.34, 46.31], [1.94, 9.33, 44.29], [3.6, 8.28, 44.29], [3.6, 8.28, 42.29], [1.93, 9.34, 42.29], [1.93, 9.34, 40.3], [3.6, 8.28, 40.3], [3.6, 8.28, 38.31], [1.93, 9.34, 38.31], [1.93, 9.34, 36.32], [3.6, 8.28, 36.32], [3.59, 8.28, 34.33], [1.93, 9.34, 34.33], [1.93, 9.34, 32.32], [3.59, 8.3, 32.36], [3.59, 8.29, 30.43], [1.94, 9.35, 30.3], [2.49, 1.96, 46.23], [0.83, 3.02, 46.31], [0.83, 3.02, 44.29], [2.49, 1.96, 44.29], [2.49, 1.96, 42.29], [0.83, 3.02, 42.29], [0.83, 3.02, 40.3], [2.49, 1.96, 40.3], [2.49, 1.96, 38.31], [0.83, 3.02, 38.31], [0.83, 3.02, 36.32], [2.49, 1.96, 36.32], [2.49, 1.96, 34.32], [0.83, 3.02, 34.33], [0.83, 3.03, 32.32], [2.49, 1.96, 32.34], [2.5, 1.97, 30.38], [0.84, 3.02, 30.3], [1.75, 4.77, 46.23], [0.09, 5.83, 46.31], [0.09, 5.82, 44.29], [1.75, 4.77, 44.29], [1.75, 4.77, 42.29], [0.09, 5.83, 42.29], [0.09, 5.83, 40.3], [1.75, 4.77, 40.3], [1.75, 4.77, 38.31], [0.09, 5.83, 38.31], [0.09, 5.83, 36.32], [1.75, 4.77, 36.32], [1.75, 4.77, 34.32], [0.09, 5.83, 34.33], [0.09, 5.83, 32.31], [1.75, 4.78, 32.33], [1.76, 4.78, 30.37], [0.1, 5.83, 30.28], [1.01, 7.58, 46.23], [-0.64, 8.63, 46.31], [-0.64, 8.63, 44.29], [1.02, 7.58, 44.29], [1.01, 7.58, 42.29], [-0.65, 8.63, 42.29], [-0.65, 8.63, 40.3], [1.01, 7.58, 40.3], [1.01, 7.58, 38.31], [-0.65, 8.63, 38.31], [-0.65, 8.63, 36.32], [1.01, 7.58, 36.32], [1.01, 7.58, 34.32], [-0.65, 8.63, 34.33], [-0.64, 8.63, 32.31], [1.01, 7.59, 32.32], [1.02, 7.58, 30.34], [-0.64, 8.64, 30.28], [0.28, 10.39, 46.23], [4.15, 0.91, 46.31], [4.15, 0.91, 44.29], [0.28, 10.39, 44.29], [0.27, 10.39, 42.29], [4.15, 0.91, 42.29], [4.15, 0.91, 40.3], [0.27, 10.39, 40.3], [0.27, 10.39, 38.31], [4.15, 0.91, 38.31], [4.15, 0.91, 36.32], [0.27, 10.39, 36.32], [0.27, 10.39, 34.32], [4.15, 0.91, 34.33], [4.15, 0.9, 32.32], [0.28, 10.39, 32.33], [0.27, 10.39, 30.38], [4.15, 0.91, 30.3], [-0.09, 1.26, 46.23], [9.32, 2.31, 46.31], [9.32, 2.31, 44.29], [-0.09, 1.26, 44.29], [-0.09, 1.26, 42.29], [9.31, 2.31, 42.29], [9.31, 2.31, 40.3], [-0.09, 1.26, 40.3], [-0.09, 1.26, 38.31], [9.31, 2.31, 38.31], [9.31, 2.31, 36.32], [-0.09, 1.26, 36.32], [-0.09, 1.27, 34.33], [9.32, 2.32, 34.33], [9.32, 2.32, 32.32], [-0.09, 1.27, 32.34], [-0.09, 1.28, 30.41], [9.32, 2.32, 30.3], [-0.83, 4.07, 46.23], [-2.49, 5.12, 46.31], [-2.49, 5.12, 44.29], [-0.83, 4.07, 44.29], [-0.83, 4.07, 42.29], [-2.49, 5.12, 42.29], [-2.49, 5.12, 40.3], [-0.83, 4.07, 40.3], [-0.83, 4.07, 38.31], [-2.49, 5.12, 38.31], [-2.49, 5.12, 36.32], [-0.83, 4.07, 36.32], [-0.83, 4.07, 34.32], [-2.49, 5.12, 34.33], [-2.49, 5.12, 32.32], [-0.83, 4.07, 32.32], [-0.83, 4.07, 30.36], [-2.49, 5.13, 30.31], [-1.57, 6.88, 46.23], [-3.23, 7.93, 46.31], [-3.23, 7.93, 44.29], [-1.57, 6.88, 44.29], [-1.57, 6.88, 42.29], [-3.23, 7.93, 42.29], [-3.23, 7.93, 40.3], [-1.57, 6.88, 40.3], [-1.57, 6.88, 38.31], [-3.23, 7.93, 38.31], [-3.23, 7.93, 36.32], [-1.57, 6.88, 36.32], [-1.57, 6.88, 34.32], [-3.23, 7.93, 34.33], [-3.22, 7.92, 32.33], [-1.56, 6.88, 32.32], [-1.57, 6.88, 30.36], [-3.23, 7.93, 30.32], [8.39, 0.56, 46.23], [6.74, 1.61, 46.31], [6.74, 1.61, 44.29], [8.4, 0.56, 44.29], [8.39, 0.56, 42.29], [6.73, 1.61, 42.29], [6.73, 1.61, 40.3], [8.39, 0.56, 40.3], [8.39, 0.56, 38.31], [6.73, 1.61, 38.31], [6.73, 1.61, 36.32], [8.39, 0.56, 36.32], [8.39, 0.56, 34.33], [6.74, 1.61, 34.34], [6.74, 1.61, 32.33], [8.39, 0.57, 32.34], [8.39, 0.57, 30.38], [6.74, 1.61, 30.32], [7.66, 3.37, 46.23], [6.0, 4.42, 46.31], [6.0, 4.42, 44.29], [7.66, 3.37, 44.29], [7.65, 3.37, 42.29], [5.99, 4.42, 42.29], [5.99, 4.42, 40.3], [7.65, 3.37, 40.3], [7.65, 3.37, 38.31], [5.99, 4.42, 38.31], [5.99, 4.42, 36.32], [7.65, 3.37, 36.32], [7.66, 3.37, 34.33], [6.0, 4.42, 34.34], [6.0, 4.41, 32.33], [7.67, 3.36, 32.34], [7.66, 3.37, 30.38], [6.01, 4.4, 30.37]], "relaxed_positions_A": [[7.41, 0.26, 7.45], [8.14, 3.62, 7.72], [7.43, 1.81, 8.55], [5.14, 5.65, 8.98], [5.78, 2.41, 9.6], [7.09, 4.41, 9.6], [-0.29, 1.65, 9.46], [5.67, 8.95, 9.33], [8.92, 1.78, 10.23], [5.96, 7.12, 10.09], [8.62, 3.55, 11.24], [2.42, 0.29, 11.03], [-3.23, 6.52, 10.55], [11.05, 0.0, 11.22], [2.9, 7.03, 11.43], [8.65, 0.18, 11.43], [2.54, 3.62, 11.34], [4.83, 7.13, 12.01], [2.09, 1.85, 12.25], [5.47, 8.81, 12.94], [0.33, 5.54, 12.99], [0.23, 1.64, 13.02], [2.75, 5.27, 13.12], [5.33, 1.66, 13.25], [5.2, 5.48, 13.1], [0.22, 8.88, 13.27], [3.46, 1.86, 13.98], [0.7, 7.12, 14.19], [3.02, 3.61, 14.9], [7.96, 0.27, 14.91], [2.56, 6.91, 14.94], [5.54, 0.01, 15.04], [-2.56, 6.91, 15.14], [3.11, 0.27, 15.16], [8.05, 3.61, 15.18], [-0.7, 7.12, 15.89], [7.61, 1.86, 16.1], [-0.25, 8.88, 16.81], [5.88, 5.54, 16.82], [5.75, 1.64, 16.85], [-2.77, 5.27, 16.95], [-0.21, 1.64, 17.05], [-0.34, 5.54, 17.07], [5.79, 8.88, 17.09], [9.0, 1.86, 17.8], [6.23, 7.12, 18.0], [8.56, 3.61, 18.71], [2.43, 0.27, 18.73], [-2.98, 6.91, 18.76], [0.0, 0.01, 18.86], [2.98, 6.91, 18.95], [8.64, 0.27, 18.98], [2.51, 3.61, 19.0], [4.84, 7.12, 19.71], [2.07, 1.86, 19.91], [5.28, 8.88, 20.62], [0.34, 5.54, 20.64], [0.21, 1.64, 20.66], [2.77, 5.27, 20.76], [5.32, 1.64, 20.86], [5.19, 5.54, 20.89], [0.25, 8.88, 20.9], [3.46, 1.86, 21.62], [0.7, 7.12, 21.83], [3.0, 3.62, 22.53], [7.99, 0.15, 22.85], [2.58, 6.92, 22.54], [-0.02, 10.55, 22.69], [-2.54, 6.86, 22.74], [3.1, 0.28, 22.82], [8.27, 3.47, 22.9], [-0.7, 7.12, 23.54], [7.6, 1.83, 23.89], [-0.31, 8.89, 24.45], [5.89, 5.38, 24.14], [5.65, 1.75, 24.4], [8.26, 5.26, 24.56], [-0.49, 1.24, 25.33], [-0.39, 5.58, 24.8], [5.73, 8.81, 24.41], [8.72, 1.87, 25.81], [6.0, 6.99, 25.34], [8.41, 3.73, 26.51], [-3.28, 6.88, 26.3], [4.15, 9.6, 26.05], [2.76, 7.71, 25.87], [7.9, 0.41, 26.94], [4.39, 6.92, 26.87], [5.12, 8.63, 27.87], [4.24, 5.22, 27.73], [-2.3, 9.69, 46.24], [1.57, 0.21, 46.33], [1.57, 0.21, 44.31], [-2.3, 9.69, 44.3], [-2.3, 9.69, 42.31], [1.57, 0.21, 42.31], [1.57, 0.21, 40.32], [-2.3, 9.69, 40.32], [-2.3, 9.69, 38.33], [1.57, 0.21, 38.33], [1.57, 0.21, 36.34], [-2.3, 9.69, 36.34], [-2.3, 9.69, 34.34], [1.57, 0.21, 34.34], [1.57, 0.21, 32.35], [-2.3, 9.69, 32.35], [-2.3, 9.69, 30.39], [1.57, 0.2, 30.33], [6.92, 6.18, 46.24], [5.26, 7.23, 46.33], [5.26, 7.23, 44.31], [6.92, 6.18, 44.3], [6.92, 6.18, 42.31], [5.26, 7.23, 42.31], [5.26, 7.23, 40.32], [6.92, 6.18, 40.32], [6.92, 6.18, 38.33], [5.26, 7.23, 38.33], [5.26, 7.23, 36.34], [6.92, 6.18, 36.34], [6.92, 6.17, 34.35], [5.26, 7.23, 34.35], [5.26, 7.22, 32.37], [6.93, 6.17, 32.36], [6.92, 6.16, 30.4], [5.27, 7.22, 30.42], [6.18, 8.99, 46.24], [4.53, 10.04, 46.33], [4.53, 10.04, 44.31], [6.19, 8.99, 44.3], [6.18, 8.99, 42.31], [4.52, 10.04, 42.31], [4.52, 10.04, 40.32], [6.18, 8.99, 40.32], [6.18, 8.99, 38.33], [4.52, 10.04, 38.33], [4.52, 10.04, 36.34], [6.18, 8.99, 36.34], [6.18, 8.99, 34.35], [4.52, 10.04, 34.35], [4.52, 10.05, 32.36], [6.19, 8.99, 32.37], [6.2, 8.98, 30.46], [4.53, 10.06, 30.38], [5.08, 2.67, 46.24], [3.42, 3.72, 46.33], [3.42, 3.72, 44.31], [5.08, 2.67, 44.3], [5.08, 2.67, 42.31], [3.42, 3.72, 42.31], [3.42, 3.72, 40.32], [5.08, 2.67, 40.32], [5.08, 2.67, 38.33], [3.42, 3.72, 38.33], [3.42, 3.72, 36.34], [5.08, 2.67, 36.34], [5.08, 2.66, 34.34], [3.41, 3.72, 34.34], [3.42, 3.72, 32.34], [5.08, 2.66, 32.36], [5.08, 2.66, 30.4], [3.42, 3.7, 30.36], [4.34, 5.48, 46.24], [2.68, 6.53, 46.33], [2.68, 6.53, 44.31], [4.34, 5.48, 44.3], [4.34, 5.48, 42.31], [2.68, 6.53, 42.31], [2.68, 6.53, 40.32], [4.34, 5.48, 40.32], [4.34, 5.48, 38.33], [2.68, 6.53, 38.33], [2.68, 6.53, 36.34], [4.34, 5.48, 36.34], [4.34, 5.47, 34.35], [2.68, 6.53, 34.34], [2.68, 6.53, 32.35], [4.34, 5.47, 32.37], [4.34, 5.48, 30.4], [2.67, 6.55, 30.37], [3.6, 8.28, 46.24], [1.94, 9.34, 46.33], [1.94, 9.34, 44.31], [3.6, 8.28, 44.3], [3.6, 8.28, 42.31], [1.94, 9.34, 42.31], [1.94, 9.34, 40.32], [3.6, 8.28, 40.32], [3.6, 8.28, 38.33], [1.94, 9.34, 38.33], [1.94, 9.34, 36.34], [3.6, 8.28, 36.34], [3.6, 8.29, 34.35], [1.94, 9.34, 34.34], [1.94, 9.34, 32.34], [3.6, 8.29, 32.37], [3.59, 8.29, 30.43], [1.94, 9.34, 30.31], [2.49, 1.97, 46.24], [0.84, 3.02, 46.33], [0.84, 3.02, 44.31], [2.5, 1.96, 44.3], [2.49, 1.96, 42.31], [0.83, 3.02, 42.31], [0.83, 3.02, 40.32], [2.49, 1.96, 40.32], [2.49, 1.96, 38.33], [0.83, 3.02, 38.33], [0.83, 3.02, 36.34], [2.49, 1.96, 36.34], [2.49, 1.97, 34.34], [0.83, 3.02, 34.34], [0.83, 3.02, 32.34], [2.49, 1.96, 32.35], [2.49, 1.96, 30.39], [0.83, 3.02, 30.33], [1.76, 4.77, 46.24], [0.1, 5.83, 46.33], [0.1, 5.82, 44.31], [1.76, 4.77, 44.3], [1.75, 4.77, 42.31], [0.09, 5.83, 42.31], [0.09, 5.83, 40.32], [1.75, 4.77, 40.32], [1.75, 4.77, 38.33], [0.09, 5.83, 38.33], [0.09, 5.83, 36.34], [1.75, 4.77, 36.34], [1.75, 4.77, 34.34], [0.09, 5.83, 34.34], [0.1, 5.83, 32.33], [1.75, 4.77, 32.35], [1.76, 4.78, 30.38], [0.1, 5.83, 30.32], [1.02, 7.58, 46.24], [-0.64, 8.63, 46.33], [-0.64, 8.63, 44.31], [1.02, 7.58, 44.3], [1.02, 7.58, 42.31], [-0.64, 8.63, 42.31], [-0.64, 8.63, 40.32], [1.02, 7.58, 40.32], [1.02, 7.58, 38.33], [-0.64, 8.63, 38.33], [-0.64, 8.63, 36.34], [1.02, 7.58, 36.34], [1.02, 7.58, 34.34], [-0.64, 8.63, 34.34], [-0.64, 8.63, 32.34], [1.01, 7.59, 32.35], [1.02, 7.58, 30.39], [-0.64, 8.64, 30.32], [0.28, 10.39, 46.24], [4.16, 0.91, 46.33], [4.16, 0.91, 44.31], [0.28, 10.39, 44.3], [0.28, 10.39, 42.31], [4.15, 0.91, 42.31], [4.15, 0.91, 40.32], [0.28, 10.39, 40.32], [0.28, 10.39, 38.33], [4.15, 0.91, 38.33], [4.15, 0.91, 36.34], [0.28, 10.39, 36.34], [0.28, 10.39, 34.34], [4.15, 0.91, 34.34], [4.15, 0.91, 32.34], [0.28, 10.39, 32.35], [0.28, 10.39, 30.39], [4.15, 0.91, 30.33], [-0.09, 1.26, 46.24], [9.32, 2.32, 46.33], [9.32, 2.31, 44.31], [-0.09, 1.26, 44.3], [-0.09, 1.26, 42.31], [9.32, 2.32, 42.31], [9.32, 2.32, 40.32], [-0.09, 1.26, 40.32], [-0.09, 1.26, 38.33], [9.32, 2.32, 38.33], [9.32, 2.32, 36.34], [-0.09, 1.26, 36.34], [-0.09, 1.27, 34.35], [9.32, 2.32, 34.34], [9.32, 2.32, 32.34], [-0.09, 1.27, 32.36], [-0.09, 1.27, 30.41], [9.32, 2.32, 30.32], [-0.83, 4.07, 46.24], [-2.48, 5.12, 46.33], [-2.48, 5.12, 44.31], [-0.82, 4.07, 44.3], [-0.83, 4.07, 42.31], [-2.49, 5.12, 42.31], [-2.49, 5.12, 40.32], [-0.83, 4.07, 40.32], [-0.83, 4.07, 38.33], [-2.49, 5.12, 38.33], [-2.49, 5.12, 36.34], [-0.83, 4.07, 36.34], [-0.83, 4.07, 34.34], [-2.49, 5.12, 34.34], [-2.49, 5.12, 32.34], [-0.83, 4.07, 32.34], [-0.83, 4.07, 30.38], [-2.49, 5.13, 30.32], [-1.56, 6.88, 46.24], [-3.22, 7.93, 46.33], [-3.22, 7.93, 44.31], [-1.56, 6.88, 44.3], [-1.57, 6.88, 42.31], [-3.23, 7.93, 42.31], [-3.23, 7.93, 40.32], [-1.57, 6.88, 40.32], [-1.57, 6.88, 38.33], [-3.23, 7.93, 38.33], [-3.23, 7.93, 36.34], [-1.57, 6.88, 36.34], [-1.56, 6.88, 34.34], [-3.22, 7.93, 34.34], [-3.22, 7.92, 32.35], [-1.56, 6.88, 32.35], [-1.57, 6.88, 30.38], [-3.23, 7.93, 30.33], [8.4, 0.56, 46.24], [6.74, 1.61, 46.33], [6.74, 1.61, 44.31], [8.4, 0.56, 44.3], [8.4, 0.56, 42.31], [6.74, 1.61, 42.31], [6.74, 1.61, 40.32], [8.4, 0.56, 40.32], [8.4, 0.56, 38.33], [6.74, 1.61, 38.33], [6.74, 1.61, 36.34], [8.4, 0.56, 36.34], [8.39, 0.56, 34.35], [6.74, 1.61, 34.34], [6.74, 1.61, 32.34], [8.39, 0.57, 32.35], [8.4, 0.57, 30.39], [6.74, 1.61, 30.33], [7.66, 3.37, 46.24], [6.0, 4.42, 46.33], [6.0, 4.42, 44.31], [7.66, 3.37, 44.3], [7.66, 3.37, 42.31], [6.0, 4.42, 42.31], [6.0, 4.42, 40.32], [7.66, 3.37, 40.32], [7.66, 3.37, 38.33], [6.0, 4.42, 38.33], [6.0, 4.42, 36.34], [7.66, 3.37, 36.34], [7.66, 3.37, 34.34], [6.0, 4.42, 34.35], [6.0, 4.42, 32.35], [7.66, 3.36, 32.35], [7.66, 3.37, 30.38], [6.01, 4.41, 30.37]], "largest_force_eV_per_A": 0.028}, "notes_on_the_results": {"warnings": ["TiP₂S₆'s bare levels, and so the dipole, are those of its partly filled plane, and may be far from a real surface's. So may the line-up, where the crystals hardly bond.", "The joined cell has rearranged, moving an atom of Ti in TiP₂S₆ by 1.7 Å, and another search could end elsewhere.", "Alone, the slab of TiP₂S₆ has rearranged, moving an atom of Ti by 1.5 Å, much as in the joined cell. Its bare levels are that slab's, and the work is measured against it."]}, "run_times": ["structure search with the learned potential PET-MAD and D3 (360 atoms): 1,127 s on 16 vCPUs (AMD EPYC).", "r²SCAN+rVV10 potentials and edges of a bulk crystal in our DFT code, 2 runs (2 to 18 atoms): 4 to 48 s each on 16 vCPUs (AMD EPYC, Intel Xeon).", "HSE06 band edges of a bulk crystal in our DFT code, 2 runs (2 to 18 atoms): 4 to 22 s each on 16 vCPUs (AMD EPYC).", "r²SCAN+rVV10 relaxation of a slab in our DFT code, 3 runs (90 to 360 atoms): 59 to 1,803 s each on 16 vCPUs (AMD EPYC, Intel Xeon).", "r²SCAN+rVV10 single point of a slab in our DFT code, 3 runs (90 to 360 atoms): 26 to 537 s each on 16 vCPUs (AMD EPYC, Intel Xeon)."]}